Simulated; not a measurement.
{"material": "Im-3m Nb(110) on P6₃mc CdSe(10-10)", "family": "metals on semiconductors and insulators", "design": {"substrate": "CdSe", "film": "Nb", "fit": 1}, "method": "One abrupt interface between two stoichiometric slabs in vacuum, at 0 K, with the film strained to the substrate. Indices are on the axes of each space group's standard setting. Each crystal was relaxed beforehand in r²SCAN+rVV10 in VASP. The learned potential PET-MAD ranked its faces and endings, and with D3 chose the arrangement, and but for magnetic metals and some other magnets set the film's thinning and inner displacements and each slab's far face, which DFT holds as they are. r²SCAN+rVV10 in our DFT code (PAW, 480 eV, dipole correction) relaxed up to 6 Å on each side of the interface, and the same atoms of each slab alone, for up to three pairs of endings. The values are those of the pair with the highest work of separation less the cost of its two cuts, which is the potential's less what the bare slabs gain in DFT. Band edges are those of the unstrained bulk crystals in HSE06, plus any spin–orbit shift from r²SCAN in VASP, lined up by the atoms' potentials in each slab's middle, and followed to the interface along any field there.", "check_against_measurements": {"summary": "The barriers were compared with published measurements on 249 pairs, whatever face was measured and with a pair's two barriers related by its measured gap, and were 0.45 eV off for electrons and 0.53 for holes (root mean square), with the largest misses on wide gaps. Their differences between two substrates under one metal beat predicting none, though for electrons only narrowly without the gaps of over 5 eV, but those between two metals on one substrate didn't: they were 0.44 eV off against 0.38, though 70% of those measured at 0.2 eV or more had the right sign. The works were compared with those of 62 pairs, mostly from liquid drops on ceramics or glass and then raised by 28% (the median by which the solid metals' calculated surface energies exceed their liquids' measured surface tensions), and were 0.76 J/m² too high on average, most of all on nitrides, SiC and diamond, and their differences were worse than predicting none (1.04 against 0.54 J/m²). The dipole is unchecked. Where two metals' barriers were calculated to differ by 0.65 eV or more, the measured difference was typically a third of that, so a ranking of metals is the calculation's, and may not hold in real contacts. The 25 electron barriers that were calculated at 0.6 eV or less, with 1.5 eV or more for holes, were 0.5 eV too low on average. About a fifth of the library was added after this comparison: most of its magnets, ordered alloys and semimetals, every crystal of over 24 atoms, and those with Pr, Nd or a noble gas. Eleven electron barriers with those metals, seven of them Cr's, were then 0.77 eV off, or 0.43 without Cr on BN, which was 2.2 eV too low. Three more were stopped unfinished.", "properties": {"electron barrier": {"bar": "missed, with an error in a change of substrate of 0.63 eV, against a bar of 0.40 and 1.31 for predicting no change", "least_change_taken_as_resolved": "0.65 eV"}, "hole barrier": {"bar": "missed, with an error in a change of substrate of 0.80 eV, against a bar of 0.40 and 1.71 for predicting no change", "least_change_taken_as_resolved": "0.8 eV"}}, "failed": {"a barrier's change between two metals on one substrate": "an error of 0.44 eV, against a bar of 0.40 and 0.38 for predicting no change", "work of separation": "an error in a change of 1.04 J/m², against a bar of 0.45 and 0.54 for predicting no change"}}, "known_limit": "Against measurements of liquid metals on crystals with a gap, this method's works of separation did worse than predicting no change. They are those of ideal, clean faces, and can be many times the measured ones, above all on diamond, SiC and nitrides.", "warnings": ["Nothing tests how far the two crystals would react in time, or whether this interface could be grown. Other faces, endings or oxygen contents can give very different values."], "caution": "Some of these results are doubtful; see the notes after them.", "substrate": {"formula": "CdSe", "space_group": "P6_3mc", "lattice_lengths_A": [4.328, 4.328, 7.049], "face": "(10-10)", "cells_in_the_ending": 1, "outer_planes_before_relaxing": "CdSe, CdSe at 1.2 Å", "on_the_relaxed_bare_face": "each element's outermost atom lies at a depth of 0.0 Å for Se and 0.8 Å for Cd", "hse06_gap_eV": 1.46, "r2scan_rvv10_gap_without_spin_orbit_coupling_eV": 1.08, "spin_orbit_coupling_included": true, "bare_ionisation_energy_eV": 6.23, "bare_electron_affinity_eV": 4.77}, "film": {"formula": "Nb", "space_group": "Im-3m", "lattice_lengths_A": [3.294, 3.294, 3.294], "face": "(110)", "cells_in_the_ending": 1, "outer_planes_before_relaxing": "Nb, Nb at 2.3 Å", "note": "The lattice lengths are the unstrained crystal's, and the bare levels the strained film's.", "bare_work_function_eV": 4.7}, "fit": "8 cells of Nb(110) on 2 of CdSe(10-10), with [3-31] along [0001], in 61.0 Å² and 88 atoms; the film is strained by +2.4% and −2.9% in the plane and +0.9% along its normal", "values": {"electron_barrier_eV": 0.14, "hole_barrier_eV": 1.32, "work_of_separation_J_per_m2": 1.93, "shortest_distance_across_A": 2.63, "interface_dipole_eV": -0.2}, "standard_errors": {"electron_barrier_eV": 0.2, "hole_barrier_eV": 0.2, "interface_dipole_eV": 0.2}, "definitions": {"electron_barrier_eV": "The substrate's conduction edge less the Fermi level.", "hole_barrier_eV": "The Fermi level less the substrate's valence edge.", "work_of_separation_J_per_m2": "The energy to part the interface into two relaxed slabs, with the film still strained.", "shortest_distance_across_A": "The shortest distance between an atom of the substrate and one of the film.", "interface_dipole_eV": "How far joining raises the film's levels against the substrate's, from where a common vacuum level puts them.", "standard_errors": "Rough allowances for tied endings, a field in a slab, charge in r²SCAN's bands or a semimetal's gap on the k-mesh. They aren't statistical, and leave out the method's own error."}, "search": ["the learned potential PET-MAD, with D3's dispersion, relaxed 32 placings, and has a work of separation of 1.86 J/m² for this one", "CdSe ends, before relaxing and in one cell of its face, in CdSe, CdSe at 1.2 Å"], "other_endings": [], "bonding": "shortest distance across 2.63 Å (Nb–Se, the film's atom first); contacts within 1.17 times their covalent radii and 0.7 Å of both atoms' shortest: Nb–Se 11.5 per nm² at 2.63–3.06 Å, Nb–Cd 16.4 per nm² at 2.88–3.45 Å", "structure": {"cell_A": [[0.0, 7.049, 0.0], [-8.657, 0.0, 0.0], [0.0, 0.0, 44.8]], "symbols": "Cd Se Cd Se Cd Se Cd Se Cd Se Cd Se Cd Se Cd Se Cd Se Cd Se Cd Se Cd Se Cd Se Cd Se Cd Se Cd Se Cd Se Cd Se Cd Se Cd Se Cd Se Cd Se Cd Se Cd Se Nb Nb Nb Nb Nb Nb Nb Nb Nb Nb Nb Nb Nb Nb Nb Nb Nb Nb Nb Nb Nb Nb Nb Nb Nb Nb Nb Nb Nb Nb Nb Nb Nb Nb Nb Nb Nb Nb Nb Nb", "substrate_atoms": 48, "positions_from_the_learned_potential_A": [[-2.16, 6.54, 7.35], [-2.16, 4.15, 6.51], [-4.33, 3.52, 7.86], [-4.33, 0.8, 7.98], [-8.66, 7.0, 10.5], [-0.0, 4.35, 10.41], [-2.16, 3.52, 11.69], [-2.16, 0.87, 11.69], [-2.16, 7.05, 14.19], [-2.16, 4.39, 14.19], [-4.33, 3.52, 15.44], [-4.33, 0.87, 15.44], [-0.0, 7.05, 17.94], [-0.0, 4.39, 17.94], [-2.16, 3.52, 19.19], [-2.16, 0.87, 19.19], [-2.16, 7.05, 21.69], [-2.16, 4.39, 21.69], [-4.32, 3.18, 22.6], [-4.32, 0.68, 23.16], [-0.06, 6.84, 25.19], [-0.17, 4.28, 25.43], [-2.62, 3.97, 26.62], [-1.74, 1.14, 26.97], [-6.49, 6.54, 7.35], [-6.49, 4.15, 6.51], [-8.66, 3.52, 7.86], [-8.66, 0.8, 7.98], [-4.33, 7.0, 10.5], [-4.33, 4.35, 10.41], [-6.49, 3.52, 11.69], [-6.49, 0.87, 11.69], [-6.49, 7.05, 14.19], [-6.49, 4.39, 14.19], [-8.66, 3.52, 15.44], [-8.66, 0.87, 15.44], [-4.33, 7.05, 17.94], [-4.33, 4.39, 17.94], [-6.49, 3.52, 19.19], [-6.49, 0.87, 19.19], [-6.49, 7.05, 21.69], [-6.49, 4.39, 21.69], [-8.65, 3.56, 22.87], [-8.66, 0.91, 22.91], [-4.22, 6.66, 26.47], [-4.51, 4.54, 24.92], [-6.39, 3.9, 26.61], [-6.91, 0.75, 27.03], [-3.35, 1.62, 38.29], [-4.97, 2.06, 36.04], [-3.35, 1.62, 33.68], [-4.97, 2.06, 31.36], [-3.41, 1.64, 28.97], [-4.44, 4.27, 38.29], [-6.06, 4.7, 36.04], [-4.43, 4.26, 33.68], [-6.06, 4.71, 31.33], [-4.47, 4.28, 28.99], [-5.52, 6.91, 38.29], [-7.14, 0.3, 36.04], [-5.51, 6.9, 33.68], [-7.15, 0.29, 31.36], [-5.53, 6.91, 29.08], [-6.6, 2.5, 38.29], [-8.22, 2.94, 36.04], [-6.6, 2.5, 33.68], [-8.25, 2.94, 31.34], [-6.61, 2.52, 29.12], [-7.68, 5.15, 38.29], [-0.65, 5.58, 36.04], [-7.68, 5.14, 33.68], [-0.65, 5.59, 31.29], [-7.71, 5.16, 29.01], [-0.11, 0.74, 38.29], [-1.73, 1.18, 36.04], [-0.1, 0.74, 33.68], [-1.76, 1.19, 31.29], [-0.1, 0.73, 28.96], [-1.19, 3.39, 38.29], [-2.81, 3.82, 36.04], [-1.19, 3.38, 33.68], [-2.81, 3.83, 31.28], [-1.16, 3.37, 29.04], [-2.27, 6.03, 38.29], [-3.89, 6.47, 36.04], [-2.27, 6.02, 33.68], [-3.86, 6.46, 31.32], [-2.3, 6.05, 28.96]], "relaxed_positions_A": [[-2.16, 6.54, 7.35], [-2.16, 4.15, 6.51], [-4.33, 3.52, 7.86], [-4.33, 0.8, 7.98], [-8.66, 7.0, 10.5], [-0.0, 4.35, 10.41], [-2.16, 3.52, 11.69], [-2.16, 0.87, 11.69], [-2.16, 7.05, 14.19], [-2.16, 4.39, 14.19], [-4.33, 3.52, 15.44], [-4.33, 0.87, 15.44], [0.0, 7.05, 17.94], [0.0, 4.39, 17.94], [-2.16, 3.52, 19.19], [-2.16, 0.87, 19.19], [-2.16, 7.05, 21.69], [-2.16, 4.39, 21.69], [-4.32, 3.2, 22.6], [-4.32, 0.7, 23.12], [-0.07, 6.85, 25.26], [-0.11, 4.28, 25.45], [-2.58, 3.99, 26.65], [-1.76, 1.16, 27.04], [-6.49, 6.54, 7.35], [-6.49, 4.15, 6.51], [-8.66, 3.52, 7.86], [-8.66, 0.8, 7.98], [-4.33, 7.0, 10.5], [-4.33, 4.35, 10.41], [-6.49, 3.52, 11.69], [-6.49, 0.87, 11.69], [-6.49, 7.05, 14.19], [-6.49, 4.39, 14.19], [-8.66, 3.52, 15.44], [-8.66, 0.87, 15.44], [-4.33, 7.05, 17.94], [-4.33, 4.39, 17.94], [-6.49, 3.52, 19.19], [-6.49, 0.87, 19.19], [-6.49, 7.05, 21.69], [-6.49, 4.39, 21.69], [-8.65, 3.55, 22.9], [-8.66, 0.89, 22.92], [-4.19, 6.66, 26.56], [-4.44, 4.58, 24.91], [-6.32, 3.95, 26.62], [-6.9, 0.77, 27.06], [-3.38, 1.62, 38.32], [-5.0, 2.05, 36.07], [-3.38, 1.61, 33.71], [-5.0, 2.06, 31.38], [-3.45, 1.62, 29.0], [-4.46, 4.26, 38.32], [-6.08, 4.7, 36.07], [-4.46, 4.25, 33.71], [-6.09, 4.71, 31.36], [-4.44, 4.26, 29.02], [-5.55, 6.9, 38.32], [-7.17, 0.29, 36.07], [-5.54, 6.9, 33.71], [-7.17, 0.28, 31.42], [-5.54, 6.85, 29.11], [-6.63, 2.5, 38.32], [-8.25, 2.93, 36.07], [-6.62, 2.49, 33.71], [-8.23, 2.92, 31.38], [-6.6, 2.52, 29.11], [-7.71, 5.14, 38.32], [-0.67, 5.58, 36.07], [-7.71, 5.13, 33.71], [-0.68, 5.58, 31.35], [-7.74, 5.15, 29.02], [-0.14, 0.74, 38.32], [-1.76, 1.17, 36.07], [-0.13, 0.73, 33.71], [-1.77, 1.18, 31.35], [-0.09, 0.7, 29.03], [-1.22, 3.38, 38.32], [-2.84, 3.82, 36.07], [-1.21, 3.37, 33.71], [-2.83, 3.8, 31.35], [-1.17, 3.35, 29.09], [-2.3, 6.02, 38.32], [-3.92, 6.46, 36.07], [-2.3, 6.02, 33.71], [-3.89, 6.42, 31.36], [-2.27, 6.02, 29.01]], "largest_force_eV_per_A": 0.053}, "notes_on_the_results": {"warnings": ["The Fermi level has reached r²SCAN's own conduction band, whose carriers hold it back, so the barriers are less sure. The edges are read just behind the relaxed atoms."]}, "run_times": ["structure search with the learned potential PET-MAD and D3 (88 atoms): 102 s on 16 vCPUs (Intel Xeon).", "r²SCAN+rVV10 potentials and edges of a bulk crystal in our DFT code (4 atoms): 6 s on 16 vCPUs (AMD EPYC).", "HSE06 band edges of a bulk crystal in our DFT code (4 atoms): 26 s on 16 vCPUs (Intel Xeon).", "r²SCAN+rVV10 relaxation of a slab in our DFT code, 3 runs (40 to 88 atoms): 20 to 163 s each on 16 vCPUs (AMD EPYC).", "r²SCAN+rVV10 single point of a slab in our DFT code, 3 runs (40 to 88 atoms): 55 to 328 s each on 16 vCPUs (AMD EPYC)."]}